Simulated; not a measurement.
{"material": "Pnma SrRuO₃(010) on Pm-3m KMgH₃(100)", "family": "metals on semiconductors and insulators", "design": {"substrate": "KMgH3", "film": "SrRuO3", "fit": 1}, "method": "Our DFT code. r²SCAN+rVV10 with PAW at 480 eV and a dipole correction, on two stoichiometric slabs that meet at one interface, in vacuum. A metal's slab is about 12 Å thick, and another's about 18 to 22 Å, or less in the densest crystals. The learned potential PET-MAD, with D3, thins the strained film, relaxes each slab's far face, and searches the placings of a few stored endings. It moves a magnetic metal, and some other magnets, only as a whole, and those thin as a usual metal does. For up to three pairs of endings, DFT then relaxes up to 6 Å on each side of the interface, with the rest of the film rigid, and the same atoms of each slab alone. The values are those of the pair with the highest work of separation less the cost of its two cuts, which is the potential's less what the bare slabs gain in DFT. Band edges are the unstrained bulk crystals' in HSE06, plus spin–orbit shifts from r²SCAN in VASP where an element is as heavy as Cu (in a magnet, only with Se, Br, Te or I). They are lined up by the atoms' potentials in each slab's middle, and followed to the interface along any field there. Where a metal's carriers enter r²SCAN's own bands, they are read just behind the relaxed atoms. The crystals were relaxed once beforehand in VASP's r²SCAN+rVV10, and PET-MAD ranked their faces.", "check_against_measurements": {"summary": "The barriers were compared with published measurements on 249 pairs, whatever face was measured and with a pair's two barriers related by its measured gap, and were 0.45 eV off for electrons and 0.53 for holes (root mean square), with the largest misses on wide gaps. Their differences between two substrates under one metal beat predicting none, though for electrons only narrowly without the gaps of over 5 eV, but those between two metals on one substrate didn't: they were 0.44 eV off against 0.38, though 70% of those measured at 0.2 eV or more had the right sign. The works were compared with those of 62 pairs, mostly from liquid drops on ceramics or glass and then raised by 28% (the median by which the solid metals' calculated surface energies exceed their liquids' measured surface tensions), and were 0.76 J/m² too high on average, most of all on nitrides, SiC and diamond, and their differences were worse than predicting none (1.04 against 0.54 J/m²). The dipole is unchecked. Where two metals' barriers were calculated to differ by 0.65 eV or more, the measured difference was typically a third of that, so a ranking of metals is the calculation's, and may not hold in real contacts. The 25 electron barriers that were calculated at 0.6 eV or less, with 1.5 eV or more for holes, were 0.5 eV too low on average. About a fifth of the library was added after this comparison: most of its magnets, ordered alloys and semimetals, every crystal of over 24 atoms, and those with Pr, Nd or a noble gas. Eleven electron barriers with those metals, seven of them Cr's, were then 0.77 eV off, or 0.43 without Cr on BN, which was 2.2 eV too low. Three more were stopped unfinished.", "properties": {"electron barrier": {"bar": "missed, with an error in a change of substrate of 0.63 eV, against a bar of 0.40 and 1.31 for predicting no change", "least_change_taken_as_resolved": "0.65 eV"}, "hole barrier": {"bar": "missed, with an error in a change of substrate of 0.80 eV, against a bar of 0.40 and 1.71 for predicting no change", "least_change_taken_as_resolved": "0.8 eV"}}, "failed": {"a barrier's change between two metals on one substrate": "an error of 0.44 eV, against a bar of 0.40 and 0.38 for predicting no change", "work of separation": "an error in a change of 1.04 J/m², against a bar of 0.45 and 0.54 for predicting no change"}}, "known_limit": "Against measurements of liquid metals on crystals with a gap, this method's works of separation did worse than predicting no change. They are those of ideal, clean faces, and can be many times the measured ones, above all on diamond, SiC and nitrides.", "no_result": "The electrons did not reach self-consistency.", "run_times": ["structure search with the learned potential PET-MAD and D3 (80 atoms): 212 s on 16 vCPUs (AMD EPYC).", "r²SCAN+rVV10 potentials and edges of a bulk crystal in our DFT code (5 atoms): 7 s on 16 vCPUs (AMD EPYC).", "HSE06 band edges of a bulk crystal in our DFT code (5 atoms): 4 s on 16 vCPUs (Intel Xeon).", "r²SCAN+rVV10 relaxation of a slab in our DFT code, with no result: 2,992 s on 16 vCPUs (AMD EPYC).", "r²SCAN+rVV10 relaxation of a slab in our DFT code, 4 runs (30 to 80 atoms): 91 to 278 s each on 16 vCPUs (AMD EPYC, Intel Xeon).", "r²SCAN+rVV10 single point of a slab in our DFT code, 4 runs (30 to 80 atoms): 38 to 290 s each on 16 vCPUs (AMD EPYC, Intel Xeon)."]}